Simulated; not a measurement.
{"formula": "YTiO3Br", "space_group": "C2/m", "property": "effective masses", "method": {"name": "r²SCAN without spin–orbit coupling or phonons, as the bare bands' conductivity masses, averaged over each edge's carriers at 300 K", "program": "The DFT code and BoltzTraP2 26.3.1"}, "notes": ["A carrier's mass is the harmonic mean over directions.", "The distance to the next band is the least at one k-point, among the states within 0.1 eV of the edge.", "Values are capped at 50 mₑ. A heavier mass is only rough, and the interpolation's noise can make it far too light.", "Coordinates of k are in the reciprocal axes of the conventional cell.", "The remaining notes are on the crystal's structure and ground state.", "In a wide-gap oxide of Ti, V, Nb, Ta, Mo or W, the gap in r²SCAN is typically 0 to 15% below the measured edge of absorption, by our tests."], "caution": "Some of these results are doubtful; see the notes after them.", "structure": {"cell": {"a": 9.83, "b": 3.91, "c": 10.25, "beta": 106.34}, "sites": [["Y", "4i", 0.2236, 0, 0.2183], ["Ti", "4i", 0.3803, 0, 0.5658], ["O", "4i", 0.1691, 0, 0.4387], ["O", "4i", 0.3447, 0, 0.7348], ["O", "4i", 0.4241, 0, 0.381], ["Br", "4i", 0.109, 0, 0.9]], "relaxed_in": "r²SCAN", "starting_structure": "a guess, made by putting other elements into another crystal's structure, and relaxing or resizing it with learned potentials"}, "values": {"electron_mass_mₑ": 6.9, "electron_masses_by_direction_mₑ": {"along b": 2.5, "at 3° from a": 30, "at 3° from the normal to the ab plane": "over 50"}, "electron_density_of_states_mass_mₑ": 9.1, "effective_density_of_conduction_states_at_300_K_per_cm3": 6.9e+20, "conduction_bottom_at": "zone-boundary point k = (1, 0, 0)", "distance_to_the_next_conduction_band_eV": 0.26, "hole_mass_mₑ": 2.2, "hole_masses_by_direction_mₑ": {"at 11° from the normal to the ab plane": 1.8, "along b": 1.8, "at 11° from a": 3.7}, "hole_density_of_states_mass_mₑ": 4.7, "effective_density_of_valence_states_at_300_K_per_cm3": 2.5e+20, "valence_top_at": "near k = (0.53, 0.03, −0.58)", "distance_to_the_next_valence_band_eV": 0.0}, "ground_state": {"method": "r²SCAN", "program": "dft", "energy_above_hull_meV_per_atom": 0, "magnetic_order": "none"}, "notes_on_the_results": {"notes": ["Electrons, whose edge lies at the zone-boundary point k = (1, 0, 0): 2.51 mₑ along b, 29.6 at 3° from a and 530 at 3° from the normal to the ab plane, with a harmonic mean of 6.90. Their density-of-states mass, with all bands and valleys, is 9.09 mₑ. At the edge's own wavevector, the next band lies 0.36 eV higher. Among the states within 0.1 eV of the edge, that vertical distance falls to about 0.26 eV.", "HSE06 puts the valence top at zone-boundary point k = (1, 0, 0), so the holes' masses may differ from these."], "on_the_method": {"known_error": "We have no test on bands as narrow as its electrons', whose masses depend strongly on the functional, and whose real carriers often hop as small polarons, while in our tests the holes' masses of nine semiconductors were 13% off HSE06's."}}, "run_times": {"this_property": ["r²SCAN single point with band energies, 2 runs (12 atoms, 48 k-points): 9 s (bands at 1 k-point) and 21 s (bands at 85 k-points) on 4 vCPUs (Intel Xeon).", "r²SCAN single point with band energies, 4 runs (12 atoms, 48 k-points): from 10 s to 24 s (both of those: bands at 320 k-points) on 16 vCPUs (Intel Xeon), summing to 57 s.", "BoltzTraP2, band interpolation and Boltzmann transport (12 atoms, 6 bands, 588 irreducible k-points): 9 s on 4 vCPUs (AMD EPYC).", "Together these used 18 vCPU-minutes."]}}